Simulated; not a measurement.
{"film": "amorphous Sn–Zn oxide (Sn:Zn = 1:2)", "defect": "an oxygen vacancy", "series": "Oxygen vacancies in amorphous Sn–Zn oxide (Sn:Zn = 1:2), from site to site", "method": "Plane-wave PAW DFT in our DFT code, at the one k-point (¼, ¼, ¼) and at the film's own fixed lattice. r²SCAN found the structures, with the middle of a smooth cutoff at 330 eV in the searches and then at 540 eV. HSE06, DD-PBE0 and HISS are single points at those structures, at 510 eV. DD-PBE0 has 1/ε∞ = 0.269 of exact exchange, by the film's calculated ε∞, and HISS is a double range-separated hybrid. An even number of electrons was relaxed without spin, and then tested for a lower magnetic state in r²SCAN, but in the hybrids only at saddles with a narrow gap. \"HSE06, relaxed\" is no single point, but has each structure converged again in HSE06. At each charge DFT relaxed starting structures about the site, and for a full shell that stayed there a learned potential proposed more. The lowest form at the site was taken, which needn't be the lowest in the cell. Where hops were searched, it then settled, step by step, into any lower minimum that it reaches with its electrons kept, either over less than 0.2 eV or, if that minimum is no hop away, by a way no higher than its lowest hop. Values are for the settled form unless they say otherwise. A vacancy lies at that O site of the perfect film which is left over when all O are matched to those by the least movement, so it can move while trapped electrons stay on some of the same metals. An ionised one often settles at another site, and its main level then includes that move. Annealing, which wasn't done, would let an ionised one find lower sites and the glass close up further about it, and so raise its levels. Where no other start held two electrons, some moved metals or an O by 1 to 3 Å to make room for them, and how fast such a form arises is unknown. A hop moves an O or H by over 1.5 Å to another site, or changes what an H is bonded to. It keeps any trapped electrons at every minimum and saddle on its way, and in r²SCAN has a barrier back of at least 0.15 eV. Its barrier is r²SCAN's highest saddle over the start, with no zero-point energy or correction for images. Where it has several, those within 0.1 eV of that one were tested too, and some lower ones, as where its prefactor is large. Its rate adds the waiting time over any of them that lengthens the wait by a quarter or more in some method. An untested one may still be the slowest. A rate is along that one way, and counts no time in any minimum but the start. A hop's end may fall further. A single hop may be undone, so these aren't the activation energies of diffusion. Climbing-image nudged elastic bands (NEBs) ran towards the likeliest neighbouring minima. A saddle was sought at each hump, and any that converged was relaxed down both sides, until saddles, or NEBs with no hump, joined the two ends, or a few rounds had run. The lowest hops found are given, with each sort of end in turn. Rates are from harmonic transition-state theory with quantum modes and no thermal expansion, times Skodje and Truhlar's tunnelling factor for a parabolic barrier. A prefactor is one saddle's rate divided by exp(−barrier/kT), so it includes the zero-point energy, which the barrier leaves out. Every method's rate has r²SCAN's prefactor, in which any other mode within 15 cm⁻¹ of zero counts as 15. The modes are the whole cell's, at the lower cutoff. Structures and charges are r²SCAN's. A metal counts as bonded to O and to H within 2.6 and 2.35 Å for Sn and 2.5 and 2.25 Å for Zn. A bond to O is broken or made if it passes that by 0.15 Å on both sides. Coordinates are in Å from the O, the vacant site, the H or the middle of two H.", "film's_making": "The film is modelled by 6 cubic and periodic cells of 154 atoms, with no surface and no hydrogen of their own. They're fully oxidised (Sn at +4, Zn at +2), so no cation dopes them, and they have no carriers. A learned potential cooled each from a melt, at 30 K/ps from 1,900 to 700 K, at no pressure. Its cations began mixed at random, and cells so small can't show whether they would separate. 1 more of this film's cells was dropped for beginning to crystallise. r²SCAN relaxed the cells to zero pressure, though a cube keeps a shear stress, mostly of 1 to 2 GPa, and aged them: it put a vacancy (neutral, and +2) or a proton at each O, or a hydride beside each metal atom, relaxed, undid that and relaxed again, and kept forms that were over 0.04 eV lower with no O–O or metal–metal bond. A wider search can still find lower ones. A sputtered or ALD film isn't made so, and its structure may differ.", "known_errors": "A random sample of defects was repeated, across some tens of amorphous oxides of In or Sn with various other cations. At the same structures, 55 r²SCAN barriers differed in VASP by 0.04 eV (root mean square; 5% of their mean). Against the RPA at the same structures, 227 barriers differed by 14% of their mean in r²SCAN, 8% in HSE06, 7% in DD-PBE0 and 18% in HISS (root mean squares). On average r²SCAN's were 7% lower, and HISS's 7% higher. The following tests are of the same methods in amorphous In–Ga–Zn oxides, and not in this film. At 34 sites r²SCAN's search was repeated with twice the effort and another seed. Of their 50 lowest barriers, 37 stayed within 0.05 eV. The rest moved by a median of 24%, and three several-fold, mostly as the defect began in another form. At the full cutoff and with opposite finite differences, 12 hops' r²SCAN prefactors moved by 0.08 of a decade (root mean square; 20%), but the harmonic approximation itself wasn't tested. Converged again in cells eight times as large, in r²SCAN at the lower cutoff, 61 barriers moved by 0.10 eV (root mean square; 12% of their mean), and most where the defect rearranges the film widely. Nine more had saddles whose filled level lay over r²SCAN's conduction edge or within 0.3 eV of it, and at least four of those ionised. Even with their electrons kept at the defect, the nine fell by 25% on average (17% in HSE06 at those structures), and two by over 75%. ", "lab_check": "Nothing that this method gives for defects in this film has been checked against measurements. Against six measured amorphous oxides with Sn or Mg, HSE06's gaps were on average 31% too narrow, and HISS's and DD-PBE0's 12 and 15% off (root mean squares). What follows is of the same method in oxides of In, Ga and Zn alone. We found no measured barrier or rate that is known to be this defect's, so these values are unchecked. Models of films' anneals and transistors' drift that were built on like calculations have missed their tests against measurements.", "cell": {"atoms": "Sn22 Zn44 O88", "side_Å": 12.36, "film's_density_g/cm³": 5.98}, "site": "cell 1, site 118 (Sn2Zn), an O that was chosen at random, apart from its cell's others", "charges": [{"charge": "+2", "start": {"vacant_O_site_in_the_perfect_film,_which_isn't_the_chosen_one": {"its_metals_(and_how_many_O_each_has)": "Zn at 1.95 Å (4 O), Zn at 2.00 Å (4 O), Sn at 2.11 Å (6 O), Sn at 2.12 Å (5 O)", "Bader_charge_e": -1.29, "electron's_potential_energy_over_the_mean_at_O_eV": -0.22}}, "search": "11 relaxations at neighbouring places, 36 NEBs and 31 saddles", "hops": [{"hop": "the vacancy moves", "saddles_on_the_way": 3, "film's_change": {"furthest_move": "O by 2.18 Å", "move_over_0.5_Å": "7 O and 7 Zn", "bonds_broken": "2 Sn–O and 8 Zn–O", "bonds_made": "2 Sn–O and 11 Zn–O"}, "saddle": {"its_unstable_mode_moves_most": "O", "moving_O's_metals": "Zn at 1.93 Å (4 O), Zn at 1.94 Å (4 O), Sn at 2.00 Å (5 O)", "atoms_within_3.5_Å_of_the_moving_O_xyz": "O 0.00 0.00 0.00; Zn -0.75 0.84 -1.57; Zn 1.88 0.46 0.16; Sn -0.07 -1.28 1.54; Sn -0.62 2.00 1.59; O -0.57 0.29 2.70; O -1.41 2.38 -0.28; O 1.48 1.86 1.45; O 2.04 -1.04 1.65; O -1.89 -1.98 0.96; O -2.38 0.06 -2.14; O 2.84 0.19 -1.47; O 0.59 1.68 -2.70; O 0.92 -1.68 -2.62", "imaginary_wavenumber_cm⁻¹": 80}, "end": {"metals_about_the_emptied_site": "SnZn2"}, "end_over_the_start_eV": {"r²SCAN": 0.61, "HSE06": 0.5, "DD-PBE0": 0.49, "HISS": 0.39, "HSE06, relaxed": 0.51}, "barrier_eV": {"r²SCAN": 0.99, "HSE06": 1.02, "DD-PBE0": 1.04, "HISS": 1.16, "HSE06, relaxed": 1.01}, "barrier's_range_across_methods": {"eV": 0.17, "percent_of_their_mean": 16}, "zero-point_change_eV": -0.04, "rates": {"100 °C": {"prefactor_THz": 120.0, "log10_of_the_rate_per_second": {"r²SCAN": 0.8, "HSE06": 0.3, "DD-PBE0": 0.1, "HISS": -1.5, "HSE06, relaxed": 0.5}, "range_in_decades": 2.3}, "250 °C": {"prefactor_THz": 110.0, "log10_of_the_rate_per_second": {"r²SCAN": 4.6, "HSE06": 4.2, "DD-PBE0": 4.1, "HISS": 2.9, "HSE06, relaxed": 4.4}, "range_in_decades": 1.6}, "400 °C": {"prefactor_THz": 110.0, "log10_of_the_rate_per_second": {"r²SCAN": 6.7, "HSE06": 6.4, "DD-PBE0": 6.3, "HISS": 5.4, "HSE06, relaxed": 6.5}, "range_in_decades": 1.3}}}, {"hop": "the vacancy moves", "saddles_on_the_way": 4, "at_the_highest": "a rearrangement on the way", "film's_change": {"furthest_move": "O by 1.93 Å", "move_over_0.5_Å": "10 O and 8 Zn", "bonds_broken": "2 Sn–O and 11 Zn–O", "bonds_made": "1 Sn–O and 13 Zn–O"}, "saddle": {"its_unstable_mode_moves_most": "O", "moving_O's_metals": "Zn at 1.85 Å (4 O), Sn at 1.96 Å (5 O)", "atoms_within_3.5_Å_of_the_moving_O_xyz": "O 0.00 0.00 0.00; Zn 0.80 -1.44 -0.84; Sn -1.81 -0.11 0.75; Zn 0.55 1.92 1.64; O -1.48 1.50 1.88; O 2.61 -1.13 0.17; O 1.60 2.39 -0.03; O -1.42 -1.95 1.63; O -2.70 0.02 -1.15; Zn 0.25 2.73 -1.32; Zn 3.00 0.99 0.12; Sn 2.03 -1.35 2.05; O 2.29 0.73 2.13; O 0.04 -3.29 -0.97; Zn -1.97 -1.20 -2.60", "imaginary_wavenumber_cm⁻¹": 52}, "end": {"metals_about_the_emptied_site": "Sn2Zn"}, "end_over_the_start_eV": {"r²SCAN": 0.83, "HSE06": 0.82, "DD-PBE0": 0.82, "HISS": 0.89, "HSE06, relaxed": 0.81}, "barrier_eV": {"r²SCAN": 1.17, "HSE06": 1.28, "DD-PBE0": 1.32, "HISS": 1.57, "HSE06, relaxed": 1.27}, "barrier's_range_across_methods": {"eV": 0.4, "percent_of_their_mean": 30}, "zero-point_change_eV": -0.11, "rates": {"100 °C": {"prefactor_THz": 44000.0, "log10_of_the_rate_per_second": {"r²SCAN": 0.8, "HSE06": -0.7, "DD-PBE0": -1.2, "HISS": -4.5, "HSE06, relaxed": -0.5}, "range_in_decades": 5.4}, "250 °C": {"prefactor_THz": 33000.0, "log10_of_the_rate_per_second": {"r²SCAN": 5.2, "HSE06": 4.1, "DD-PBE0": 3.8, "HISS": 1.4, "HSE06, relaxed": 4.3}, "range_in_decades": 3.8}, "400 °C": {"prefactor_THz": 29000.0, "log10_of_the_rate_per_second": {"r²SCAN": 7.7, "HSE06": 6.9, "DD-PBE0": 6.6, "HISS": 4.7, "HSE06, relaxed": 7.0}, "range_in_decades": 3.0}}, "notes": ["Its prefactor is unusually large, as the modes are much softer at the saddle. The harmonic rate may be too high, or another of its saddles may limit it."]}, {"hop": "the vacancy moves", "saddles_on_the_way": 1, "film's_change": {"furthest_move": "O by 1.84 Å", "move_over_0.5_Å": "6 O and 4 Zn", "bonds_broken": "6 Zn–O", "bonds_made": "1 Sn–O and 6 Zn–O"}, "saddle": {"its_unstable_mode_moves_most": "Zn", "moving_O's_metals": "Zn at 2.01 Å (4 O), Sn at 2.12 Å (5 O), Sn at 2.28 Å (6 O), Zn at 2.39 Å (4 O)", "atoms_within_3.5_Å_of_the_moving_O_xyz": "O 0.00 0.00 0.00; Zn 0.19 0.86 -1.81; Sn 1.52 -1.04 1.04; Sn 0.43 1.93 1.13; Zn -2.25 -0.56 0.57; O 0.80 0.31 2.36; O -0.27 2.55 -0.77; O 2.47 -1.08 -0.70; Zn 2.68 0.91 -1.03; O 2.49 1.59 0.71; O -1.26 0.20 -2.77; O -3.00 1.01 -0.33; O -1.47 2.44 1.73; O -2.92 -1.55 -1.03", "imaginary_wavenumber_cm⁻¹": 88}, "end": {"metals_about_the_emptied_site": "SnZn3"}, "end_over_the_start_eV": {"r²SCAN": 0.86, "HSE06": 0.8, "DD-PBE0": 0.78, "HISS": 0.72, "HSE06, relaxed": 0.79}, "barrier_eV": {"r²SCAN": 1.23, "HSE06": 1.26, "DD-PBE0": 1.26, "HISS": 1.29, "HSE06, relaxed": 1.25}, "barrier's_range_across_methods": {"eV": 0.06, "percent_of_their_mean": 5}, "zero-point_change_eV": 0.0, "rates": {"100 °C": {"prefactor_THz": 20.0, "log10_of_the_rate_per_second": {"r²SCAN": -3.4, "HSE06": -3.7, "DD-PBE0": -3.7, "HISS": -4.2, "HSE06, relaxed": -3.6}, "range_in_decades": 0.8}, "250 °C": {"prefactor_THz": 22.0, "log10_of_the_rate_per_second": {"r²SCAN": 1.4, "HSE06": 1.2, "DD-PBE0": 1.2, "HISS": 0.9, "HSE06, relaxed": 1.3}, "range_in_decades": 0.6}, "400 °C": {"prefactor_THz": 23.0, "log10_of_the_rate_per_second": {"r²SCAN": 4.1, "HSE06": 4.0, "DD-PBE0": 3.9, "HISS": 3.7, "HSE06, relaxed": 4.0}, "range_in_decades": 0.4}}}]}, {"charge": "0", "start": {"vacant_O_site_in_the_perfect_film": {"its_metals_(and_how_many_O_each_has)": "Sn at 2.00 Å (5 O), Sn at 2.06 Å (6 O), Zn at 2.09 Å (4 O)", "Bader_charge_e": -1.31, "electron's_potential_energy_over_the_mean_at_O_eV": 0.13}, "trapped_electrons": {"of_the_highest_filled_level": "Sn with 4 O has 28% (and gains 0.93 e), Sn with 5 O has 6% (and gains 0.22 e)", "closest_of_those_metals": "Sn–Sn at 3.67 Å, against 4.03 in the perfect film"}}, "search": "11 relaxations at neighbouring places, 13 NEBs and 19 saddles", "ionising": "It can give electrons to the conduction band. That way is lower than any hop that was found at this charge, so in r²SCAN it would probably ionise first.", "hops": [{"hop": "the vacancy moves", "saddles_on_the_way": 1, "film's_change": {"furthest_move": "O by 2.52 Å", "move_over_0.5_Å": "2 O", "bonds_broken": "1 Sn–O and 2 Zn–O", "bonds_made": "1 Sn–O and 1 Zn–O"}, "saddle": {"its_unstable_mode_moves_most": "O", "moving_O's_metals": "Sn at 1.98 Å (5 O), Zn at 2.08 Å (4 O)", "atoms_within_3.5_Å_of_the_moving_O_xyz": "O 0.00 0.00 0.00; Sn 1.19 1.41 -0.70; Zn -1.49 0.25 -1.43; O -0.49 1.88 -1.91; Sn 0.83 -1.73 -2.00; O -1.24 -1.62 -1.93; O 2.62 1.16 0.72; Sn -1.21 1.89 2.29; Zn 0.36 -1.07 3.20"}, "end": {"trapped_electrons": {"of_the_highest_filled_level": "Sn with 4 O has 20% (and gains 0.86 e), Sn with 5 O has 9% (and gains 0.34 e)", "closest_of_those_metals": "Sn–Sn at 3.03 Å, against 3.40 in the perfect film"}, "metals_about_the_emptied_site": "Sn2"}, "end_over_the_start_eV": {"r²SCAN": -0.51, "HSE06": -0.48, "DD-PBE0": -0.48, "HISS": -0.48, "HSE06, relaxed": -0.48}, "barrier_eV": {"r²SCAN": 1.7, "HSE06": 1.99, "DD-PBE0": 2.07, "HISS": 2.39}, "barrier's_range_across_methods": {"eV": 0.69, "percent_of_their_mean": 34}, "notes": ["At the saddle, in r²SCAN, the highest filled level lies over the conduction edge or within 0.3 eV of it, so in a larger cell the band may take its electrons.", "At the saddle, in HSE06, DD-PBE0 and HISS, two electrons are unpaired, though the structure was found without spin.", "At the saddle, relaxing in HSE06 led to another structure, with a move of 0.5 Å, so that has no value.", "It has no rates, as the start or the saddle has another imaginary mode, or the saddle none."]}]}], "note_on_the_runs": "A run of rough relaxations has up to four, with the time of all and the steps of the longest.", "run_times": ["rough r²SCAN relaxations of a search, in our DFT code, 6 runs (153 atoms): 312 to 912 s each on 4 vCPUs (AMD EPYC, Intel Xeon).", "rough r²SCAN bands, with their saddles and descents, in our DFT code, 49 runs (153 atoms): 289 to 2,622 s each on 4 vCPUs (AMD EPYC, Intel Xeon).", "r²SCAN saddle search and single point, in our DFT code, 5 runs (153 atoms): 189 to 1,801 s each on 8 vCPUs (AMD EPYC, Intel Xeon).", "single points in HSE06, DD-PBE0, HISS, with the search for lower states, in our DFT code, 8 runs (153 atoms): 36 to 276 s each on one H100.", "HSE06 saddle search and single point, in our DFT code, 4 runs (153 atoms): 30 to 51 s each on one H100.", "r²SCAN relaxation and single point, in our DFT code, 4 runs (153 atoms): 224 to 338 s each on 8 vCPUs (Intel Xeon).", "HSE06 relaxation and single point, in our DFT code, 4 runs (153 atoms): 20 to 31 s each on one H100.", "the whole cell's rough r²SCAN force constants, by finite differences, in our DFT code, 7 runs (153 atoms): 138 to 186 s each on one H100.", "single points in r²SCAN, HSE06, DD-PBE0, HISS, with the search for lower states, in our DFT code, 2 runs (153 atoms): 39 to 66 s each on one H100."]}